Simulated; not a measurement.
{"formula": "La3MnC3", "space_group": "Cmcm", "property": "plasma frequency and Fermi velocity", "method": {"name": "r²SCAN", "program": "The DFT code and BoltzTraP2 26.3.1", "known_error": "In our tests on 28 metals, its plasma frequencies missed the measured ones by 13% in the median and were mostly too high, most of all in the magnets Fe and FeSn, at 1.7 and 2.6 times the measured."}, "notes": ["BoltzTraP2 interpolated the bands from 144 irreducible k-points. The sums over the Fermi surface are at 300 K, without spin–orbit coupling. The plasma frequency is Drude's, unscreened. All electrons are taken to have one mean free path λ, which isn't calculated. Correlations that make electrons heavier are left out.", "These are the figures of the magnetic order that is given, and can change much with that order.", "The remaining notes are on the crystal's structure and ground state.", "r²SCAN can give a metal moments that are too large, or that the real one lacks, and can choose the wrong order."], "values": {"plasma_frequency_eV": 2.04, "rms_fermi_velocity_1e5_m_per_s": 2.56, "resistivity_times_mean_free_path_1e-16_ohm_m2": 33.9, "lowest_plasma_frequency_eV": 1.97, "highest_plasma_frequency_eV": 2.11, "resistivity_times_mean_free_path_along_best_axis_1e-16_ohm_m2": 31.5, "resistivity_times_mean_free_path_along_worst_axis_1e-16_ohm_m2": 35.9}, "structure": {"cell": {"a": 8.798, "b": 10.766, "c": 5.532}, "sites": [["La", "4c", 0, 0.1105, 0.25], ["La", "8g", 0.2035, 0.378, 0.25], ["Mn", "4c", 0, 0.7018, 0.25], ["C", "4c", 0, 0.8734, 0.25], ["C", "8g", 0.1851, 0.6339, 0.25]], "relaxed_in": "r²SCAN", "starting_structure": "a guess, made by putting other elements into a known structure and scaling its cell"}, "ground_state": {"method": "r²SCAN", "program": "dft", "energy_above_hull_meV_per_atom": 94, "magnetic_order": "antiferromagnetic"}, "notes_on_the_results": {"notes": ["The plasma frequency is 2.11 eV along a, 2.02 along c and 1.97 along b, with a root mean square of 2.04. On their own k-mesh, these sums have 0.45 states per eV and atom at the Fermi level.", "The resistivity times λ is 31.5 × 10⁻¹⁶ Ω m² along a, 34.5 along b and 35.9 along c, with a harmonic mean of 33.9."]}, "run_times": {"this_property": ["r²SCAN single point with band energies, 3 runs (14 atoms, 360 k-points, spin-polarised): from 48 s (bands at 58 k-points) to 84 s (bands at 320 k-points) on 16 vCPUs (AMD EPYC), summing to 3.6 min.", "BoltzTraP2, band interpolation and Boltzmann transport, 2 runs (14 atoms, 10 bands): 3 s (58 irreducible k-points) and 3 s (144 irreducible k-points) on 4 vCPUs (AMD EPYC).", "Together these used 58 vCPU-minutes."]}}